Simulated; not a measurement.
{"series": "Adsorption of SiH4 on TiN(111)", "what_changes": "how the surface is ended", "about": "These values are gathered from the members' own records, and the series may have further members that aren't given here. A pair of members is compared in the methods that have both. The methods disagree on it if two put it in opposite orders, each by more than any stated margin, and it's otherwise too close to tell if one is within that margin. Signs are counted likewise. A percentage is null where the mean size is within the margin. Agreement between methods doesn't show that they're right.", "quantities": [{"quantity": "adsorption energy, in eV", "methods_and_checks": ["Plane-wave PAW DFT, with one adsorbate in a periodic slab's cell. A learned potential proposed the poses, r²SCAN+rVV10 relaxed the best, and the other functionals took its lowest structure, which they relaxed again on metals and left as it was elsewhere, so another form may be lower in them. Each value is for the lowest structure found in which the adsorbate stays whole, counted from the clean slab and the free adsorbate, and is negative for binding. A member that reacted in every start, or in effect in its lowest structure, is missing. Reactions weren't searched for and no barrier was calculated, so a member with no remark on a lower product may be only metastable too. Members can also differ in their cell, as each one's coverage shows, and unlike surfaces in their slab's thickness and in how fully they're ended."], "members": [{"member": "TiN(111), with a full layer of F in the places of the next N", "note": "1.1 per nm²; no bond to the surface; its class is unchecked against measurements", "r²SCAN+rVV10": -0.19, "rev-vdW-DF2": -0.17, "vdW-DF2": -0.19}, {"member": "TiN(111), with a full layer of NH in the places of the next N", "note": "1.1 per nm²; no bond to the surface; its class is unchecked against measurements", "r²SCAN+rVV10": -0.21, "rev-vdW-DF2": -0.2, "vdW-DF2": -0.21}, {"member": "TiN(111), with a full layer of O in the places of the next N", "note": "1.1 per nm²; no bond to the surface; its class is unchecked against measurements", "r²SCAN+rVV10": -0.21, "rev-vdW-DF2": -0.19, "vdW-DF2": -0.21}, {"member": "TiN(111), with a full layer of O in the places of the next N, and H on one O in three", "note": "1.1 per nm²; no bond to the surface; its class is unchecked against measurements", "r²SCAN+rVV10": -0.31, "rev-vdW-DF2": -0.29, "vdW-DF2": -0.32}], "agreement": {"margin": 0.05, "all methods": {"on_each_member's_sign": {"agree": 4, "disagree": 0}, "on_each_pair's_order": {"agree": 3, "disagree": 0, "too_close_to_tell": 3}}, "rev-vdW-DF2 against r²SCAN+rVV10": {"on_each_member's_sign": {"agree": 4, "disagree": 0}, "on_each_pair's_order": {"agree": 3, "disagree": 0, "too_close_to_tell": 3}, "mean_difference": 0.0175, "mean_absolute_difference_as_percent_of_the_mean_size": 7.6, "mean_absolute_difference_in_changes_between_members_as_percent_of_their_mean_size": 8.3}, "vdW-DF2 against r²SCAN+rVV10": {"on_each_member's_sign": {"agree": 4, "disagree": 0}, "on_each_pair's_order": {"agree": 3, "disagree": 0, "too_close_to_tell": 3}, "mean_difference": -0.0025, "mean_absolute_difference_as_percent_of_the_mean_size": 1.1, "mean_absolute_difference_in_changes_between_members_as_percent_of_their_mean_size": 8.3}}}]}